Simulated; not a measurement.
{"series": "The (001) films of TaAs (TaAs type) whose faces are the two unlike sides of one cut, with the upper ending in Ta", "what_changes": "the thickness", "about": "These values are gathered from the members' own records, and the series may have further members that aren't given here. A pair of members is compared in the methods that have both. The methods disagree on it if two put it in opposite orders, each by more than any stated margin, and it's otherwise too close to tell if one is within that margin. Signs are counted likewise. A percentage is null where the mean size is within the margin. Agreement between methods doesn't show that they're right.", "quantities": [{"quantity": "the ballistic conductance per area along [010], in 1/(fΩ m²)", "methods_and_checks": ["Plane-wave DFT in VASP, for perfect, free-standing cuts through the crystal, relaxed in r²SCAN in their shortest repeat, and scaled to each other method's lattice. Sizes are nominal. The ballistic conductance counts the open channels at 300 K, and isn't a resistivity. It hasn't been checked against measurements."], "members": [{"member": "0.59 nm, of Ta2As2", "note": "It has moments in r²SCAN, unlike the bulk in these runs. r²SCAN tends to overestimate a metal's moments, so they may be too large or spurious.", "r²SCAN": 0.429, "PBEsol": 0.461, "RPBE": 0.439}, {"member": "1.17 nm, of Ta4As4", "note": "A start with moments didn't settle or gave no result, so a lower magnetic state may be missed. It has moments in r²SCAN, unlike the bulk in these runs. r²SCAN tends to overestimate a metal's moments, so they may be too large or spurious.", "r²SCAN": 0.231, "PBEsol": 0.372, "RPBE": 0.258}, {"member": "1.76 nm, of Ta6As6", "note": "It has moments in r²SCAN, unlike the bulk in these runs. r²SCAN tends to overestimate a metal's moments, so they may be too large or spurious.", "r²SCAN": 0.233, "PBEsol": 0.339, "RPBE": 0.263}, {"member": "2.34 nm, of Ta8As8", "note": "A start with moments didn't settle or gave no result, so a lower magnetic state may be missed. The density hadn't fully settled in the relaxation's last step, so the structure and the moments that are listed with it are less sure. It has moments in r²SCAN, unlike the bulk in these runs. r²SCAN tends to overestimate a metal's moments, so they may be too large or spurious.", "r²SCAN": 0.2, "PBEsol": 0.266, "RPBE": 0.22}, {"member": "2.93 nm, of Ta10As10", "note": "It has moments in r²SCAN, unlike the bulk in these runs. r²SCAN tends to overestimate a metal's moments, so they may be too large or spurious.", "r²SCAN": 0.178, "PBEsol": 0.233, "RPBE": 0.194}, {"member": "4.10 nm, of Ta14As14", "note": "The density hadn't fully settled in the relaxation's last step, so the structure and the moments that are listed with it are less sure. It has moments in r²SCAN, unlike the bulk in these runs. r²SCAN tends to overestimate a metal's moments, so they may be too large or spurious. The largest moment in r²SCAN was 0.57 μB in the relaxation, and 0.80 μB in a final run from those moments, with a narrower smearing and denser k-points, so the moments are unsure.", "r²SCAN": 0.15, "PBEsol": 0.183, "RPBE": 0.156}, {"member": "5.27 nm, of Ta18As18", "note": "It has moments in r²SCAN, unlike the bulk in these runs. r²SCAN tends to overestimate a metal's moments, so they may be too large or spurious.", "PBEsol": 0.153, "RPBE": 0.13}], "agreement": {"margin": 0.001, "all methods": {"on_each_member's_sign": {"agree": 7, "disagree": 0}, "on_each_pair's_order": {"agree": 20, "disagree": 1}}, "RPBE against PBEsol": {"on_each_member's_sign": {"agree": 7, "disagree": 0}, "on_each_pair's_order": {"agree": 20, "disagree": 1}, "mean_difference": -0.0496, "mean_absolute_difference_as_percent_of_the_mean_size": 17.3, "mean_absolute_difference_in_changes_between_members_as_percent_of_their_mean_size": 28.5}, "r²SCAN against PBEsol": {"on_each_member's_sign": {"agree": 6, "disagree": 0}, "on_each_pair's_order": {"agree": 14, "disagree": 1}, "mean_difference": -0.0722, "mean_absolute_difference_as_percent_of_the_mean_size": 23.4, "mean_absolute_difference_in_changes_between_members_as_percent_of_their_mean_size": 41.2}}}, {"quantity": "the ballistic conductance per area along [100], in 1/(fΩ m²)", "methods_and_checks": ["Plane-wave DFT in VASP, for perfect, free-standing cuts through the crystal, relaxed in r²SCAN in their shortest repeat, and scaled to each other method's lattice. Sizes are nominal. The ballistic conductance counts the open channels at 300 K, and isn't a resistivity. It hasn't been checked against measurements."], "members": [{"member": "0.59 nm, of Ta2As2", "note": "It has moments in r²SCAN, unlike the bulk in these runs. r²SCAN tends to overestimate a metal's moments, so they may be too large or spurious.", "r²SCAN": 0.587, "PBEsol": 0.639, "RPBE": 0.604}, {"member": "1.17 nm, of Ta4As4", "note": "A start with moments didn't settle or gave no result, so a lower magnetic state may be missed. It has moments in r²SCAN, unlike the bulk in these runs. r²SCAN tends to overestimate a metal's moments, so they may be too large or spurious.", "r²SCAN": 0.267, "PBEsol": 0.455, "RPBE": 0.33}, {"member": "1.76 nm, of Ta6As6", "note": "It has moments in r²SCAN, unlike the bulk in these runs. r²SCAN tends to overestimate a metal's moments, so they may be too large or spurious.", "r²SCAN": 0.243, "PBEsol": 0.361, "RPBE": 0.294}, {"member": "2.34 nm, of Ta8As8", "note": "A start with moments didn't settle or gave no result, so a lower magnetic state may be missed. The density hadn't fully settled in the relaxation's last step, so the structure and the moments that are listed with it are less sure. It has moments in r²SCAN, unlike the bulk in these runs. r²SCAN tends to overestimate a metal's moments, so they may be too large or spurious.", "r²SCAN": 0.204, "PBEsol": 0.289, "RPBE": 0.245}, {"member": "2.93 nm, of Ta10As10", "note": "It has moments in r²SCAN, unlike the bulk in these runs. r²SCAN tends to overestimate a metal's moments, so they may be too large or spurious.", "r²SCAN": 0.18, "PBEsol": 0.248, "RPBE": 0.213}, {"member": "4.10 nm, of Ta14As14", "note": "The density hadn't fully settled in the relaxation's last step, so the structure and the moments that are listed with it are less sure. It has moments in r²SCAN, unlike the bulk in these runs. r²SCAN tends to overestimate a metal's moments, so they may be too large or spurious. The largest moment in r²SCAN was 0.57 μB in the relaxation, and 0.80 μB in a final run from those moments, with a narrower smearing and denser k-points, so the moments are unsure.", "r²SCAN": 0.148, "PBEsol": 0.195, "RPBE": 0.168}, {"member": "5.27 nm, of Ta18As18", "note": "It has moments in r²SCAN, unlike the bulk in these runs. r²SCAN tends to overestimate a metal's moments, so they may be too large or spurious.", "PBEsol": 0.163, "RPBE": 0.14}], "agreement": {"margin": 0.001, "all methods": {"on_each_member's_sign": {"agree": 7, "disagree": 0}, "on_each_pair's_order": {"agree": 21, "disagree": 0}}, "RPBE against PBEsol": {"on_each_member's_sign": {"agree": 7, "disagree": 0}, "on_each_pair's_order": {"agree": 21, "disagree": 0}, "mean_difference": -0.0509, "mean_absolute_difference_as_percent_of_the_mean_size": 15.1, "mean_absolute_difference_in_changes_between_members_as_percent_of_their_mean_size": 19.2}, "r²SCAN against PBEsol": {"on_each_member's_sign": {"agree": 6, "disagree": 0}, "on_each_pair's_order": {"agree": 15, "disagree": 0}, "mean_difference": -0.093, "mean_absolute_difference_as_percent_of_the_mean_size": 25.5, "mean_absolute_difference_in_changes_between_members_as_percent_of_their_mean_size": 31.6}}}, {"quantity": "the excess energy over the bulk and any surplus element, for the nominal surface, as a mean of both faces, in J/m²", "methods_and_checks": ["Plane-wave DFT in VASP, for perfect, free-standing cuts through the crystal, relaxed in r²SCAN in their shortest repeat, and scaled to each other method's lattice. Sizes are nominal. The ballistic conductance counts the open channels at 300 K, and isn't a resistivity. It hasn't been checked against measurements."], "members": [{"member": "0.59 nm, of Ta2As2", "note": "It has moments in r²SCAN, unlike the bulk in these runs. r²SCAN tends to overestimate a metal's moments, so they may be too large or spurious.", "r²SCAN": 2.26, "PBEsol": 2.43, "RPBE": 1.94}, {"member": "1.17 nm, of Ta4As4", "note": "A start with moments didn't settle or gave no result, so a lower magnetic state may be missed. It has moments in r²SCAN, unlike the bulk in these runs. r²SCAN tends to overestimate a metal's moments, so they may be too large or spurious.", "r²SCAN": 2.2, "PBEsol": 2.39, "RPBE": 1.91}, {"member": "1.76 nm, of Ta6As6", "note": "It has moments in r²SCAN, unlike the bulk in these runs. r²SCAN tends to overestimate a metal's moments, so they may be too large or spurious.", "r²SCAN": 2.21, "PBEsol": 2.4, "RPBE": 1.91}, {"member": "2.34 nm, of Ta8As8", "note": "A start with moments didn't settle or gave no result, so a lower magnetic state may be missed. The density hadn't fully settled in the relaxation's last step, so the structure and the moments that are listed with it are less sure. It has moments in r²SCAN, unlike the bulk in these runs. r²SCAN tends to overestimate a metal's moments, so they may be too large or spurious.", "r²SCAN": 2.21, "PBEsol": 2.39, "RPBE": 1.91}, {"member": "2.93 nm, of Ta10As10", "note": "It has moments in r²SCAN, unlike the bulk in these runs. r²SCAN tends to overestimate a metal's moments, so they may be too large or spurious.", "r²SCAN": 2.21, "PBEsol": 2.39, "RPBE": 1.91}, {"member": "4.10 nm, of Ta14As14", "note": "The density hadn't fully settled in the relaxation's last step, so the structure and the moments that are listed with it are less sure. It has moments in r²SCAN, unlike the bulk in these runs. r²SCAN tends to overestimate a metal's moments, so they may be too large or spurious. The largest moment in r²SCAN was 0.57 μB in the relaxation, and 0.80 μB in a final run from those moments, with a narrower smearing and denser k-points, so the moments are unsure.", "r²SCAN": 2.21, "PBEsol": 2.39, "RPBE": 1.91}, {"member": "5.27 nm, of Ta18As18", "note": "It has moments in r²SCAN, unlike the bulk in these runs. r²SCAN tends to overestimate a metal's moments, so they may be too large or spurious.", "PBEsol": 2.39, "RPBE": 1.91}], "agreement": {"margin": 0.03, "all methods": {"on_each_member's_sign": {"agree": 7, "disagree": 0}, "on_each_pair's_order": {"agree": 0, "disagree": 0, "too_close_to_tell": 21}}, "RPBE against PBEsol": {"on_each_member's_sign": {"agree": 7, "disagree": 0}, "on_each_pair's_order": {"agree": 0, "disagree": 0, "too_close_to_tell": 21}, "mean_difference": -0.483, "mean_absolute_difference_as_percent_of_the_mean_size": 20.1, "mean_absolute_difference_in_changes_between_members_as_percent_of_their_mean_size": null}, "r²SCAN against PBEsol": {"on_each_member's_sign": {"agree": 6, "disagree": 0}, "on_each_pair's_order": {"agree": 4, "disagree": 0, "too_close_to_tell": 11}, "mean_difference": -0.182, "mean_absolute_difference_as_percent_of_the_mean_size": 7.6, "mean_absolute_difference_in_changes_between_members_as_percent_of_their_mean_size": null}}}]}